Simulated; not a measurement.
{"formula": "La2IrAl8", "space_group": "P4/mmm", "property": "Bader charges", "method": {"name": "r²SCAN, with Bader's analysis of the density", "program": "our DFT code", "known_error": "In our tests on over 100 crystals, our DFT code's and VASP's mean charges of an element differed by 0.01 e in the median, and by about 0.3 e at most, in perchlorates, where our DFT code's match a calculation with all the electrons."}, "notes": ["Sites are numbered by element in the order of the structure's list, and are given only where an element's atoms differ by 0.05 e or more.", "A Bader charge is not an oxidation state: in a salt it's usually smaller, and in an alloy it also counts how the atoms share the space.", "Our own script averages the atoms' charges, and gives any maximum of the density on a bond between two like atoms of a non-metal or metalloid to those atoms.", "Electrons between the atoms, as in an electride, count as an atom's unless the density has a maximum there.", "The values leave out spin–orbit coupling."], "values": {"mean_charges_e": {"La": 0.95, "Ir": -4.92, "Al": 0.38}, "charges_of_unlike_sites_e": {"Al1": -0.31, "Al2": -0.41, "Al3": 1.11}, "mean_basin_volumes_Å3": {"La": 21.9, "Ir": 41.9, "Al": 17.1}}, "structure": {"cell": {"a": 4.386, "c": 11.588}, "sites": [["La", "2g", 0, 0, 0.3053], ["Ir", "1a", 0, 0, 0], ["Al", "2e", 0, 0.5, 0.5], ["Al", "2h", 0.5, 0.5, 0.2987], ["Al", "4i", 0, 0.5, 0.1145]], "relaxed_in": "r²SCAN", "starting_structure": "a guess, made by putting other elements into another crystal's structure, and relaxing or resizing it with learned potentials"}, "ground_state": {"method": "r²SCAN", "program": "our DFT code", "energy_above_hull_meV_per_atom": 115, "magnetic_order": "none"}, "run_times": {"this_property": ["Our DFT code, r²SCAN single point with Bader charges (11 atoms, 384 k-points): 24 s on 4 vCPUs (Intel Xeon)."]}}